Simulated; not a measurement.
{"reaction": "Sc(acac)3 + OH → Sc(CH3C(O)CHC(CH2)O)(acac)2 + H2O", "what": "Abstraction in the gas: OH takes H from C.", "abbreviations": {"acac": "acetylacetonate, C5H7O2"}, "about": "One reaction of two uncharged molecules in the gas. The first is a precursor for atomic layer or chemical vapour deposition, a fragment of one or the product of its earlier exchanges, and the other a co-reactant, etchant, by-product or radical that it may meet. Such reactions run where doses overlap, and are only analogues of those on a surface. The reaction was listed by rule, so the same pair may react faster in another way, and its molecules may never have been made. Each is taken as a monomer, though some, such as BH3 and many of Al's, dimerise. Formulas show which atoms are joined, and no multiple bonds.", "method": {"program": "PySCF 2.15.1, in Gaussian basis sets with density fitting. Elements beyond Kr have scalar-relativistic core potentials, and lighter ones no relativity.", "search": "The learned potential OrbMol-v2 searched each molecule's shapes, conformers and spins. It sought the path from random guesses with the bonds half made, and by drawing the free molecules together, and followed each saddle down on both sides. Isomers of one complex are taken to interconvert freely.", "structures": "The lowest few forms of each molecule and the lowest path's saddles were relaxed in ωB97X-D3(BJ), in def2-TZVP with def2-SVP on C and H. So were that path's intermediates, and the reactants' complex and the deepest one where the potential binds them by over 34 kJ/mol, in one whole spin. That functional also gave the harmonic vibrations (by finite differences), the dipoles, the Mayer bond orders and the Hirshfeld charges, whose free atoms are spherical, spin-restricted Hartree–Fock ones.", "energies": "Single points on those structures in def2-TZVPD, with no counterpoise correction. ωB97M-V is the main method, and each molecule has the spin that is lowest in it. Open shells are unrestricted, and so is a singlet saddle, pair's complex or molecule with a partly filled d shell, where ωB97X-D3(BJ) finds that lower. Those states were tested for stability only in that functional, from which the others start. The d⁰ molecules of Cr, Ru and Os were tested too, unless a doubt says otherwise, but are taken as open shells only where all four functionals prefer that by 8 kJ/mol or more, since exact exchange favours it. Other singlet molecules are restricted and untested. r²SCAN has no exact exchange, and usually puts barriers too low. Spin–orbit coupling is left out, but for the levels of free O, OH and halogen atoms, which are from separate first-order PBE0 runs in our DFT code.", "thermal_terms": "Ideal gases at 1 bar, of rigid rotors with unscaled harmonic vibrations, each in one conformer. The entropy of modes under about 100 cm⁻¹ is damped by Grimme's formula. All the methods share these terms.", "rates": "Transition-state theory from the free reactants over each saddle, with Eckart's tunnelling. That is in series with their meeting, as hard spheres 5 Å across, and with the products' parting, by detailed balance with such a meeting (or for a single product, with its falling apart at kT/h). They're forward rates, in the limit of high pressure, with any complex in a steady state. An error of 10 kJ/mol changes one eightfold at 300 °C. The shared entropies' error can be tenfold too, and isn't in the spread."}, "known_errors": ["Against measurements on small molecules, ωB97M-V missed three of our five marks. Its reaction enthalpies are off by 7 kJ/mol on average (8%) in 27 cases with no transition metal, which passed, and by 20 (24%) in 14 with one, which missed. Its 16 rates of abstraction are off threefold on average, which passed. Its 12 other rates are off twentyfold, and their changes between like cases by 106%, which missed. The worst are its only two of transition metals: Ti(NMe2)4 with NH3 is ten million times too slow, for no known reason, and Fe(CO)4 with H2, which changes spin, 20,000 times too fast. Its 20 activation energies are off by 7 kJ/mol (42%), which missed. In that order CCSD(T), which lacks that Ti case, is off by 6%, 16%, elevenfold, eightfold and 21%. Four more cases have no calculated rate. Nearly all the rates are of silanes and germanes, and none is of Mo, W, Ru, Rh or Ir, nor of an exchange between centres, a silylation, an addition to an oxo or a transfer of O.", "In 47 random cases with a rate, most of them small, a separate search from other random starts gave one over ten times higher in 1 (2%), by 300,000 times, and over ten times lower in 2.", "DFT refines only the potential's lowest saddle for a stage, unless that fails. "], "molecules": {"Sc(acac)3": {"spin": "singlet", "reacting_bonds": ["C–H 1.10 Å, order 0.95"], "charges_e": ["Sc +0.54", "C -0.11"], "dipole_D": 0.1, "symmetry_number": 6}, "OH": {"spin": "doublet", "dipole_D": 1.75, "symmetry_number": 1}, "Sc(CH3C(O)CHC(CH2)O)(acac)2": {"spin": "doublet", "charges_e": ["Sc +0.53"], "dipole_D": 0.65, "symmetry_number": 1}, "H2O": {"spin": "singlet", "reacting_bonds": ["O–H 0.96 Å, order 1.00"], "dipole_D": 2.05, "symmetry_number": 2}}, "reaction_enthalpy_at_298_K_kJ_mol": {"ωB97M-V": -95.0, "PW6B95-D3(BJ)": -100.5, "PBE0-D3(BJ)": -99.2, "r²SCAN-D4": -106.6, "range": "11.6 kJ/mol, 12% of their mean size", "signs": "agree"}, "of_which_zero_point_kJ_mol": -1.5, "reaction_entropy_at_298_K_J_mol_K": 17.8, "ωB97M-V_reaction_free_energy_at_1_bar_kJ_mol": {"100 °C": -101.9, "200 °C": -104.0, "300 °C": -106.2, "400 °C": -108.4}, "paths": [{"whole_spin": "doublet", "tries": 224, "path": "The lowest found. A lower one may exist.", "stages": [{"saddle_between": "the reactants' complex and the products' complex, by descents on the potential, whose saddle is like this one", "imaginary_mode_cm-1": "1238i", "enthalpy_over_the_free_reactants_at_298_K_kJ_mol": {"ωB97M-V": -14.6, "PW6B95-D3(BJ)": -22.9, "PBE0-D3(BJ)": -29.1, "r²SCAN-D4": -44.3, "range": "29.7 kJ/mol, 107% of their mean size", "signs": "agree"}, "of_which_zero_point_kJ_mol": -2.9, "entropy_at_298_K_J_mol_K": -146.4, "parting": ["C–H 1.22 Å, order 0.67"], "forming": ["O–H 1.32 Å, order 0.36"], "charge_on_the_first_reactants_atoms_e": 0.12, "spin_on_them": 0.37, "structure_Å": "Sc 0.00 0.00 0.00; C -2.45 -2.06 3.04; H -2.50 -3.03 2.53; H -3.40 -1.86 3.56; H -1.63 -2.11 3.76; C -2.13 -1.00 2.01; O -1.05 -1.17 1.36; C -3.00 0.09 1.82; H -3.90 0.13 2.43; C -2.81 1.09 0.86; C -3.84 2.18 0.69; H -4.25 2.12 -0.33; H -3.35 3.16 0.78; H -4.66 2.10 1.41; O -1.79 1.16 0.09; C 3.22 -2.92 -0.77; H 3.43 -3.69 -1.52; H 3.18 -3.38 0.23; H 4.03 -2.18 -0.75; C 1.91 -2.20 -1.02; O 1.61 -1.30 -0.18; C 1.12 -2.55 -2.12; H 1.47 -3.34 -2.79; C -0.11 -1.94 -2.41; C -0.90 -2.36 -3.62; H -1.90 -2.70 -3.29; H -0.41 -3.16 -4.19; H -1.06 -1.49 -4.27; O -0.63 -1.01 -1.71; C 0.56 3.87 -1.74; H -0.66 3.85 -1.85; H 0.81 4.90 -1.46; H 0.92 3.57 -2.73; C 0.80 2.83 -0.70; O 0.70 1.62 -1.09; C 1.05 3.22 0.63; H 1.20 4.28 0.84; C 1.14 2.30 1.70; C 1.53 2.78 3.07; H 1.72 3.86 3.10; H 2.44 2.24 3.38; H 0.74 2.52 3.79; O 0.89 1.06 1.59; O -1.93 3.52 -1.74; H -1.82 2.67 -1.25"}], "lowest_complexes_found": [{"what": "the products' complex", "enthalpy_over_the_free_reactants_at_298_K_kJ_mol": {"ωB97M-V": -125.6, "PW6B95-D3(BJ)": -128.1, "PBE0-D3(BJ)": -129.5, "r²SCAN-D4": -137.7, "range": "12.1 kJ/mol, 9% of their mean size", "signs": "agree"}, "entropy_at_298_K_J_mol_K": -125.8, "parting": ["C–H 2.86 Å, order 0.00"], "forming": ["O–H 0.98 Å, order 0.97"], "charge_on_the_first_reactants_atoms_e": 0.21, "spin_on_them": 1.0}, {"what": "the reactants' complex", "enthalpy_over_the_free_reactants_at_298_K_kJ_mol": {"ωB97M-V": -38.6, "PW6B95-D3(BJ)": -43.8, "PBE0-D3(BJ)": -43.4, "r²SCAN-D4": -55.7, "range": "17.1 kJ/mol, 38% of their mean size", "signs": "agree"}, "entropy_at_298_K_J_mol_K": -124.6, "parting": ["C–H 1.10 Å, order 0.94"], "forming": ["O–H 2.82 Å, order 0.00"], "other_bonds_between_the_two": ["C–O 2.32 Å, order 0.22"], "charge_on_the_first_reactants_atoms_e": 0.16, "spin_on_them": 0.23}]}], "rates": {"°C": [100, 200, 300, 400], "log10_rate_constant_cm3_per_molecule_and_s": {"ωB97M-V": [-12.0, -12.3, -12.4, -12.5], "PW6B95-D3(BJ)": [-10.9, -11.4, -11.6, -11.8], "PBE0-D3(BJ)": [-10.1, -10.7, -11.1, -11.3], "r²SCAN-D4": [-9.3, -9.4, -9.8, -10.2], "range": [2.7, 2.9, 2.6, 2.3]}, "ωB97M-V_log10_chance_per_collision": [-2.8, -3.1, -3.2, -3.3], "ωB97M-V_limited_at_300_°C_by": "a saddle", "ωB97M-V_tunnelling_factor_at_the_highest_saddle": [1.0, 1.0, 1.0, 1.0]}, "doubts": ["Some of these results are doubtful; see the notes after them."], "notes_on_the_results": {"doubts": ["Its highest saddle lies below the free reactants in electronic energy, where transition-state theory overstates the rate. No barrier was sought on the way into the complex before it."]}, "run_times": ["search over shapes, conformers and spins, with the learned potential OrbMol-v2, 2 runs (42 to 43 atoms): 188 to 244 s each on 16 vCPUs (AMD EPYC).", "ωB97X-D3(BJ) relaxations and vibrations, and single points in four functionals, in PySCF, 2 runs (42 to 43 atoms): 12,445 to 20,414 s each on 32 vCPUs (AMD EPYC).", "search over shapes, conformers and spins, with the learned potential OrbMol-v2, 2 runs (2 to 3 atoms): 9 to 13 s each on 4 vCPUs (Intel Xeon).", "ωB97X-D3(BJ) relaxations and vibrations, and single points in four functionals, in PySCF, 2 runs (2 to 3 atoms): 7 to 18 s each on 4 vCPUs (AMD EPYC).", "search for a reaction's path, with the learned potential OrbMol-v2 (45 atoms): 1,350 s on 16 vCPUs (Intel Xeon).", "ωB97X-D3(BJ) saddle search and vibrations, and single points in four functionals, in PySCF (45 atoms): 30,556 s on 32 vCPUs (AMD EPYC).", "ωB97X-D3(BJ) relaxation of a complex, its vibrations, and single points in four functionals, in PySCF, 2 runs (45 atoms): 35,713 to 37,433 s each on 32 vCPUs (AMD EPYC, Intel Xeon).", "search for a reaction's path, with the learned potential OrbMol-v2 (45 atoms): 2,361 s on 32 vCPUs (AMD EPYC)."]}